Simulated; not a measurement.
{"material": "P6/mmm LaGa₂(10-12) on P-4m2 InGaP₂(100) [zincblende (110)]", "family": "metals on semiconductors and insulators", "design": {"substrate": "InGaP2", "film": "LaGa2", "fit": 1}, "method": "One abrupt interface between two stoichiometric slabs in vacuum, at 0 K, with the film strained to the substrate. Indices are on the axes of each space group's standard setting. Each crystal was relaxed beforehand in r²SCAN+rVV10 in VASP. The learned potential PET-MAD ranked its faces and endings, and with D3 chose the arrangement, and but for magnetic metals and some other magnets set the film's thinning and inner displacements and each slab's far face, which DFT holds as they are. r²SCAN+rVV10 in our DFT code (PAW, 480 eV, dipole correction) relaxed up to 6 Å on each side of the interface, and the same atoms of each slab alone, for up to three pairs of endings. The values are those of the pair with the highest work of separation less the cost of its two cuts, which is the potential's less what the bare slabs gain in DFT. Band edges are those of the unstrained bulk crystals in HSE06, plus any spin–orbit shift from r²SCAN in VASP, lined up by the atoms' potentials in each slab's middle, and followed to the interface along any field there.", "check_against_measurements": {"summary": "The barriers were compared with published measurements on 249 pairs, whatever face was measured and with a pair's two barriers related by its measured gap, and were 0.45 eV off for electrons and 0.53 for holes (root mean square), with the largest misses on wide gaps. Their differences between two substrates under one metal beat predicting none, though for electrons only narrowly without the gaps of over 5 eV, but those between two metals on one substrate didn't: they were 0.44 eV off against 0.38, though 70% of those measured at 0.2 eV or more had the right sign. The works were compared with those of 62 pairs, mostly from liquid drops on ceramics or glass and then raised by 28% (the median by which the solid metals' calculated surface energies exceed their liquids' measured surface tensions), and were 0.76 J/m² too high on average, most of all on nitrides, SiC and diamond, and their differences were worse than predicting none (1.04 against 0.54 J/m²). The dipole is unchecked. Where two metals' barriers were calculated to differ by 0.65 eV or more, the measured difference was typically a third of that, so a ranking of metals is the calculation's, and may not hold in real contacts. The 25 electron barriers that were calculated at 0.6 eV or less, with 1.5 eV or more for holes, were 0.5 eV too low on average. About a fifth of the library was added after this comparison: most of its magnets, ordered alloys and semimetals, every crystal of over 24 atoms, and those with Pr, Nd or a noble gas. Eleven electron barriers with those metals, seven of them Cr's, were then 0.77 eV off, or 0.43 without Cr on BN, which was 2.2 eV too low. Three more were stopped unfinished.", "properties": {"electron barrier": {"bar": "missed, with an error in a change of substrate of 0.63 eV, against a bar of 0.40 and 1.31 for predicting no change", "least_change_taken_as_resolved": "0.65 eV"}, "hole barrier": {"bar": "missed, with an error in a change of substrate of 0.80 eV, against a bar of 0.40 and 1.71 for predicting no change", "least_change_taken_as_resolved": "0.8 eV"}}, "failed": {"a barrier's change between two metals on one substrate": "an error of 0.44 eV, against a bar of 0.40 and 0.38 for predicting no change", "work of separation": "an error in a change of 1.04 J/m², against a bar of 0.45 and 0.54 for predicting no change"}}, "known_limit": "Against measurements of liquid metals on crystals with a gap, this method's works of separation did worse than predicting no change. They are those of ideal, clean faces, and can be many times the measured ones, above all on diamond, SiC and nitrides.", "warnings": ["Under this face, InGaP₂'s ordered cell has planes with unlike shares of In and Ga, where a random alloy's are alike. So its bare levels and the values belong to this ordering and ending, and needn't be the alloy's.", "InGaP₂ is a small ordered cell, which stands for a crystal whose mixed atoms are usually disordered. Its gap and band edges may differ from a random one's by a few tenths of an eV.", "Nothing tests how far the two crystals would react in time, or whether this interface could be grown. Other faces, endings or oxygen contents can give very different values."], "caution": "Some of these results are doubtful; see the notes after them.", "substrate": {"formula": "InGaP2", "space_group": "P-4m2", "lattice_lengths_A": [3.985, 3.985, 5.709], "face": "(100)", "cells_in_the_ending": 1, "outer_planes_before_relaxing": "InP, GaP at 2.0 Å", "on_the_relaxed_bare_face": "each element's outermost atom lies at a depth of 0.0 Å for P, 0.6 Å for In and 2.1 Å for Ga", "hse06_gap_eV": 1.78, "r2scan_rvv10_gap_without_spin_orbit_coupling_eV": 1.39, "spin_orbit_coupling_included": true, "bare_ionisation_energy_eV": 5.42, "bare_electron_affinity_eV": 3.64}, "film": {"formula": "LaGa2", "space_group": "P6/mmm", "lattice_lengths_A": [4.283, 4.283, 4.457], "face": "(10-12)", "cells_in_the_ending": 1, "outer_planes_before_relaxing": "La, Ga at 0.6 Å, Ga at 1.3 Å, La at 1.9 Å", "on_the_relaxed_bare_face": "each element's outermost atom lies at a depth of 0.0 Å for La and 0.7 Å for Ga", "note": "The lattice lengths are the unstrained crystal's, and the bare levels the strained film's.", "bare_work_function_eV": 2.6}, "fit": "3 cells of LaGa₂(10-12) on 5 of InGaP₂(100), with [4-2-2-3] along [02-1], in 113.7 Å² and 183 atoms; the film is strained by +3.8% and −1.5% in the plane and −0.7% along its normal", "values": {"electron_barrier_eV": 1.09, "hole_barrier_eV": 0.69, "work_of_separation_J_per_m2": 1.7, "shortest_distance_across_A": 2.34, "interface_dipole_eV": -2.12}, "standard_errors": {"work_of_separation_J_per_m2": 0.03, "electron_barrier_eV": 0.24, "hole_barrier_eV": 0.24, "interface_dipole_eV": 0.07, "shortest_distance_across_A": 0.01}, "definitions": {"electron_barrier_eV": "The substrate's conduction edge less the Fermi level.", "hole_barrier_eV": "The Fermi level less the substrate's valence edge.", "work_of_separation_J_per_m2": "The energy to part the interface into two relaxed slabs, with the film still strained.", "shortest_distance_across_A": "The shortest distance between an atom of the substrate and one of the film.", "interface_dipole_eV": "How far joining raises the film's levels against the substrate's, from where a common vacuum level puts them.", "standard_errors": "Rough allowances for tied endings, a field in a slab, charge in r²SCAN's bands or a semimetal's gap on the k-mesh. They aren't statistical, and leave out the method's own error."}, "search": ["the learned potential PET-MAD, with D3's dispersion, relaxed 64 placings of 4 pairs of endings, and has a work of separation of 1.66 J/m² for this one", "InGaP₂ ends, before relaxing and in one cell of its face, in InP, GaP at 2.0 Å", "LaGa₂ ends, before relaxing and in one cell of its face, in La, Ga at 0.6 Å, Ga at 1.3 Å, La at 1.9 Å", "InGaP₂'s indices are on its ordered cell's axes, and its (100) is the (110) face of its parent zincblende"], "other_endings": ["in the same DFT with InGaP₂ ending in GaP, InP at 2.0 Å, which ranks 0.07 J/m² behind: electron barrier 0.60 eV, hole barrier 1.18 eV, dipole −1.98 eV and work of separation 1.63 J/m², with a bare ionisation energy of 5.76 eV for InGaP₂ and Ga–P nearest across (its joined cell's furthest atom, of P, moved 1.80 Å; less sure, for a rearranged joined cell)", "in the same DFT with LaGa₂ ending in Ga, Ga at 0.6 Å, La at 1.3 Å, Ga at 1.9 Å, which ranks 0.48 J/m² behind: electron barrier 1.19 eV, hole barrier 0.59 eV, dipole −0.91 eV and work of separation 1.24 J/m², with a bare work function of 3.92 eV for LaGa₂ and Ga–P nearest across (its joined cell's furthest atom, of Ga, moved 0.90 Å)", "another pair of endings ties with the first, in this ranking or in the potential's alone, so its values could have come first"], "bonding": "shortest distance across 2.34 Å (Ga–P, the film's atom first); contacts within 1.17 times their covalent radii and 0.7 Å of both atoms' shortest: Ga–P 1.8 per nm² at 2.34–2.39 Å, La–P 7.0 per nm² at 2.76–3.15 Å, Ga–In 2.6 per nm² at 2.77–2.87 Å, La–In 6.2 per nm² at 3.12–3.55 Å", "structure": {"cell_A": [[-7.969, 5.709, 0.0], [-3.985, -11.418, 0.0], [0.0, 0.0, 50.4]], "symbols": "Ga P In P Ga P In P Ga P In P Ga P In P Ga P In P Ga P In P Ga P In P Ga P In P Ga P In P Ga P In P Ga P In P Ga P In P Ga P In P Ga P In P Ga P In P Ga P In P Ga P In P Ga P In P Ga P In P Ga P In P Ga P In P Ga P In P Ga P In P Ga P In P Ga P In P Ga P In P Ga P In P Ga P In P Ga P In P Ga P In P Ga Ga La Ga Ga La Ga Ga La Ga Ga La Ga Ga La Ga Ga La Ga Ga La Ga Ga La Ga Ga La Ga Ga La Ga Ga La Ga Ga La Ga Ga La Ga Ga La Ga Ga La Ga Ga La Ga Ga La Ga Ga La Ga Ga La Ga Ga La Ga Ga La", "substrate_atoms": 120, "positions_from_the_learned_potential_A": [[-5.98, -3.21, 8.11], [-7.97, -4.26, 7.42], [-7.97, -5.69, 9.56], [-5.98, -1.53, 9.73], [-5.97, -2.87, 11.71], [-7.97, -4.19, 11.64], [-7.97, -5.71, 13.66], [-5.98, -1.55, 13.66], [-5.98, -2.85, 15.66], [-7.97, -4.16, 15.66], [-7.97, -5.71, 17.65], [-5.98, -1.55, 17.65], [-5.98, -2.85, 19.64], [-7.97, -4.16, 19.64], [-7.97, -5.71, 21.63], [-5.98, -1.55, 21.63], [-5.98, -2.85, 23.63], [-7.97, -4.16, 23.63], [-7.98, -5.69, 25.65], [-5.98, -1.56, 25.6], [-5.99, -2.92, 27.52], [-7.85, -4.4, 27.84], [-5.95, -6.5, 29.22], [-6.06, -1.37, 29.29], [-5.98, 2.5, 8.11], [-7.97, 1.45, 7.42], [-7.97, 0.02, 9.56], [-5.98, 4.18, 9.73], [-5.97, 2.84, 11.71], [-7.97, 1.52, 11.64], [-7.97, -0.0, 13.66], [-5.98, 4.16, 13.66], [-5.98, 2.85, 15.66], [-7.97, 1.55, 15.66], [-7.97, -0.0, 17.65], [-5.98, 4.16, 17.65], [-5.98, 2.85, 19.64], [-7.97, 1.55, 19.64], [-7.97, -0.0, 21.63], [-5.98, 4.16, 21.63], [-5.98, 2.85, 23.63], [-7.97, 1.55, 23.63], [-7.95, 0.03, 25.69], [-5.99, 4.18, 25.6], [-6.03, 3.01, 27.66], [-8.01, 1.65, 27.71], [-8.12, -0.03, 29.68], [-6.16, 4.3, 29.66], [-2.0, -3.21, 8.11], [-3.99, -4.26, 7.42], [-3.98, -5.69, 9.56], [-1.99, -1.53, 9.73], [-1.99, -2.87, 11.71], [-3.98, -4.19, 11.64], [-3.98, -5.71, 13.66], [-1.99, -1.55, 13.66], [-1.99, -2.85, 15.66], [-3.98, -4.16, 15.66], [-3.98, -5.71, 17.65], [-1.99, -1.55, 17.65], [-1.99, -2.85, 19.64], [-3.98, -4.16, 19.64], [-3.98, -5.71, 21.63], [-1.99, -1.55, 21.63], [-1.99, -2.85, 23.63], [-3.98, -4.16, 23.63], [-3.94, -5.67, 25.69], [-2.05, -1.5, 25.53], [-2.04, -2.77, 27.48], [-3.93, -4.18, 27.8], [-3.32, -5.64, 30.12], [-2.2, -1.41, 29.38], [-5.98, -8.92, 8.11], [-3.99, 1.45, 7.42], [-3.98, 0.02, 9.56], [-5.98, -7.24, 9.73], [-5.97, -8.58, 11.71], [-3.98, 1.52, 11.64], [-3.98, -0.0, 13.66], [-5.98, -7.26, 13.66], [-5.98, -8.56, 15.66], [-3.98, 1.55, 15.66], [-3.98, -0.0, 17.65], [-5.98, -7.26, 17.65], [-5.98, -8.56, 19.64], [-3.98, 1.55, 19.64], [-3.98, -0.0, 21.63], [-5.98, -7.26, 21.63], [-5.98, -8.56, 23.63], [-3.98, 1.55, 23.63], [-4.03, 0.08, 25.7], [-5.96, -7.18, 25.47], [-5.97, -8.42, 27.43], [-4.01, 1.74, 27.66], [-4.09, 0.28, 29.7], [-7.25, -7.52, 31.16], [-9.97, -3.21, 8.11], [-3.99, -9.97, 7.42], [-3.98, -11.4, 9.56], [-9.96, -1.53, 9.73], [-9.96, -2.87, 11.71], [-3.98, -9.9, 11.64], [0.0, 0.0, 13.66], [-9.96, -1.55, 13.66], [-9.96, -2.85, 15.66], [-3.98, -9.87, 15.66], [0.0, 0.0, 17.65], [-9.96, -1.55, 17.65], [-9.96, -2.85, 19.64], [-3.98, -9.87, 19.64], [0.0, 0.0, 21.63], [-9.96, -1.55, 21.63], [-9.96, -2.85, 23.63], [-3.98, -9.87, 23.63], [-0.03, -0.02, 25.59], [-9.92, -1.57, 25.64], [-9.9, -3.07, 27.47], [-4.07, -9.83, 27.53], [-4.2, -11.11, 29.67], [-9.82, -1.91, 29.49], [-10.59, -6.26, 42.98], [-9.13, -4.26, 42.44], [-7.77, -6.99, 42.32], [-6.24, -9.79, 41.45], [-4.77, -7.84, 40.88], [-11.32, -4.83, 40.3], [-5.89, -5.76, 40.05], [-4.33, -3.96, 39.18], [-6.82, -8.65, 38.48], [-1.34, -0.12, 37.91], [-3.81, -9.66, 37.28], [-6.29, -4.92, 36.64], [-4.83, -7.75, 36.07], [-3.32, -5.84, 35.47], [-1.78, 0.77, 34.76], [-8.31, -5.75, 34.32], [-10.77, -5.93, 33.53], [-5.15, -6.75, 32.91], [-3.8, -9.87, 32.11], [-10.24, -2.19, 31.82], [-8.73, -4.92, 30.82], [-2.62, -2.46, 42.98], [-1.16, -0.45, 42.44], [-7.77, 2.53, 42.32], [-6.24, -0.27, 41.45], [-4.77, 1.68, 40.88], [-3.35, -1.02, 40.3], [-5.89, 3.76, 40.05], [-8.32, -5.87, 39.18], [-6.82, 0.87, 38.48], [-5.32, -2.02, 37.91], [-3.81, -0.14, 37.28], [-10.28, -6.82, 36.64], [-4.82, 1.81, 36.1], [-7.25, -7.8, 35.29], [-5.74, -1.12, 34.81], [-8.3, 3.66, 34.25], [-2.7, -2.11, 33.38], [-5.22, 2.8, 32.85], [-3.9, -0.01, 32.51], [-6.29, -9.56, 31.82], [-8.29, 3.0, 30.98], [-6.61, -4.36, 42.98], [-5.14, -2.35, 42.44], [-3.79, -5.08, 42.32], [-10.22, -2.18, 41.45], [-8.76, -0.23, 40.88], [-7.34, -2.92, 40.3], [-1.91, -3.85, 40.05], [-8.32, 3.65, 39.18], [-2.84, -6.74, 38.48], [-9.31, -3.93, 37.91], [-7.79, -2.05, 37.28], [-2.31, -3.02, 36.64], [-8.79, -0.17, 36.04], [-7.26, 1.7, 35.34], [-9.85, -3.07, 34.72], [-4.31, -3.86, 34.3], [-6.68, -4.06, 33.32], [-9.37, 0.7, 33.02], [-7.8, -1.99, 32.68], [-6.51, 0.13, 32.04], [-4.53, -2.92, 31.02]], "relaxed_positions_A": [[-5.98, -3.21, 8.11], [-7.97, -4.26, 7.42], [-7.97, -5.69, 9.56], [-5.98, -1.53, 9.73], [-5.97, -2.87, 11.71], [-7.97, -4.19, 11.64], [-7.97, -5.71, 13.66], [-5.98, -1.55, 13.66], [-5.98, -2.85, 15.66], [-7.97, -4.16, 15.66], [-7.97, -5.71, 17.65], [-5.98, -1.55, 17.65], [-5.98, -2.85, 19.64], [-7.97, -4.16, 19.64], [-7.97, -5.71, 21.63], [-5.98, -1.55, 21.63], [-5.98, -2.85, 23.63], [-7.97, -4.16, 23.63], [-7.97, -5.7, 25.65], [-5.98, -1.55, 25.59], [-5.99, -2.92, 27.52], [-7.83, -4.43, 27.85], [-5.97, -6.47, 29.24], [-6.1, -1.39, 29.29], [-5.98, 2.5, 8.11], [-7.97, 1.45, 7.42], [-7.97, 0.02, 9.56], [-5.98, 4.18, 9.73], [-5.97, 2.84, 11.71], [-7.97, 1.52, 11.64], [-7.97, 0.0, 13.66], [-5.98, 4.16, 13.66], [-5.98, 2.85, 15.66], [-7.97, 1.55, 15.66], [-7.97, 0.0, 17.65], [-5.98, 4.16, 17.65], [-5.98, 2.85, 19.64], [-7.97, 1.55, 19.64], [-7.97, 0.0, 21.63], [-5.98, 4.16, 21.63], [-5.98, 2.85, 23.63], [-7.97, 1.55, 23.63], [-7.95, 0.04, 25.69], [-5.99, 4.18, 25.6], [-6.02, 3.01, 27.67], [-8.01, 1.66, 27.7], [-8.14, -0.02, 29.67], [-6.16, 4.29, 29.67], [-2.0, -3.21, 8.11], [-3.99, -4.26, 7.42], [-3.98, -5.69, 9.56], [-1.99, -1.53, 9.73], [-1.99, -2.87, 11.71], [-3.98, -4.19, 11.64], [-3.98, -5.71, 13.66], [-1.99, -1.55, 13.66], [-1.99, -2.85, 15.66], [-3.98, -4.16, 15.66], [-3.98, -5.71, 17.65], [-1.99, -1.55, 17.65], [-1.99, -2.85, 19.64], [-3.98, -4.16, 19.64], [-3.98, -5.71, 21.63], [-1.99, -1.55, 21.63], [-1.99, -2.85, 23.63], [-3.98, -4.16, 23.63], [-3.93, -5.68, 25.7], [-2.04, -1.49, 25.53], [-2.03, -2.74, 27.5], [-3.91, -4.15, 27.77], [-3.35, -5.58, 30.06], [-2.22, -1.4, 29.44], [-5.98, -8.92, 8.11], [-3.99, 1.45, 7.42], [-3.98, 0.02, 9.56], [-5.98, -7.24, 9.73], [-5.97, -8.58, 11.71], [-3.98, 1.52, 11.64], [-3.98, 0.0, 13.66], [-5.98, -7.26, 13.66], [-5.98, -8.56, 15.66], [-3.98, 1.55, 15.66], [-3.98, 0.0, 17.65], [-5.98, -7.26, 17.65], [-5.98, -8.56, 19.64], [-3.98, 1.55, 19.64], [-3.98, 0.0, 21.63], [-5.98, -7.26, 21.63], [-5.98, -8.56, 23.63], [-3.98, 1.55, 23.63], [-4.03, 0.07, 25.69], [-5.95, -7.19, 25.48], [-5.96, -8.41, 27.47], [-4.01, 1.73, 27.65], [-4.14, 0.29, 29.7], [-7.29, -7.61, 31.09], [-9.97, -3.21, 8.11], [-3.99, -9.97, 7.42], [-3.98, -11.4, 9.56], [-9.96, -1.53, 9.73], [-9.96, -2.87, 11.71], [-3.98, -9.9, 11.64], [0.0, 0.0, 13.66], [-9.96, -1.55, 13.66], [-9.96, -2.85, 15.66], [-3.98, -9.87, 15.66], [0.0, 0.0, 17.65], [-9.96, -1.55, 17.65], [-9.96, -2.85, 19.64], [-3.98, -9.87, 19.64], [0.0, 0.0, 21.63], [-9.96, -1.55, 21.63], [-9.96, -2.85, 23.63], [-3.98, -9.87, 23.63], [-0.02, -0.01, 25.6], [-9.91, -1.58, 25.64], [-9.88, -3.08, 27.5], [-4.05, -9.83, 27.55], [-4.21, -11.09, 29.7], [-9.87, -1.88, 29.5], [-10.63, -6.18, 43.05], [-9.16, -4.18, 42.51], [-7.81, -6.91, 42.39], [-6.28, -9.71, 41.52], [-4.81, -7.76, 40.95], [-11.36, -4.75, 40.37], [-5.93, -5.68, 40.12], [-4.37, -3.89, 39.25], [-6.86, -8.57, 38.55], [-1.38, -0.04, 37.98], [-3.84, -9.58, 37.35], [-6.33, -4.84, 36.72], [-4.83, -7.73, 36.01], [-3.33, -5.8, 35.52], [-1.79, 0.78, 34.8], [-8.31, -5.75, 34.27], [-10.78, -5.93, 33.56], [-5.19, -6.75, 32.86], [-3.81, -9.86, 32.14], [-10.23, -2.19, 31.84], [-8.72, -4.92, 30.83], [-2.66, -2.38, 43.05], [-1.19, -0.37, 42.51], [-7.81, 2.61, 42.39], [-6.28, -0.19, 41.52], [-4.81, 1.76, 40.95], [-3.39, -0.94, 40.37], [-5.93, 3.84, 40.12], [-8.35, -5.79, 39.25], [-6.86, 0.95, 38.55], [-5.36, -1.94, 37.98], [-3.84, -0.07, 37.35], [-10.31, -6.74, 36.72], [-4.83, 1.83, 36.08], [-7.27, -7.74, 35.36], [-5.75, -1.1, 34.84], [-8.28, 3.63, 34.23], [-2.73, -2.05, 33.56], [-5.2, 2.8, 32.88], [-3.92, -0.03, 32.51], [-6.29, -9.58, 31.86], [-8.25, 3.02, 30.97], [-6.65, -4.28, 43.05], [-5.18, -2.27, 42.51], [-3.82, -5.0, 42.39], [-10.26, -2.1, 41.52], [-8.79, -0.15, 40.95], [-7.38, -2.84, 40.37], [-1.95, -3.77, 40.12], [-8.35, 3.73, 39.25], [-2.87, -6.66, 38.55], [-9.34, -3.85, 37.98], [-7.83, -1.97, 37.35], [-2.34, -2.94, 36.72], [-8.79, -0.18, 35.97], [-7.31, 1.79, 35.54], [-9.86, -3.04, 34.76], [-4.29, -3.9, 34.24], [-6.68, -4.02, 33.42], [-9.4, 0.69, 32.99], [-7.78, -2.01, 32.67], [-6.53, 0.13, 32.04], [-4.52, -2.85, 31.01]], "largest_force_eV_per_A": 0.053}, "notes_on_the_results": {"warnings": ["The joined cell has rearranged, moving an atom of In in InGaP₂ by 2.2 Å and an atom of La in LaGa₂ by 1.6 Å, and another search could end elsewhere.", "The crystals have begun to react or mix, and the values include that. These atoms have lost at least half of their shortest bonds to their own crystal, and are bonded to the other: 1 P of InGaP₂ (from In to Ga)."]}, "run_times": ["structure search with the learned potential PET-MAD and D3 (183 atoms): 322 s on 16 vCPUs (Intel Xeon).", "r²SCAN+rVV10 potentials and edges of a bulk crystal in our DFT code (4 atoms): 5 s on 16 vCPUs (AMD EPYC).", "HSE06 band edges of a bulk crystal in our DFT code (4 atoms): 8 s on 16 vCPUs (AMD EPYC).", "r²SCAN+rVV10 relaxation of a slab in our DFT code, 7 runs (63 to 183 atoms): 114 to 1,555 s each on 16 vCPUs (Intel Xeon).", "r²SCAN+rVV10 single point of a slab in our DFT code, 3 runs (183 atoms): 347 to 465 s each on 60 vCPUs (Intel Xeon).", "r²SCAN+rVV10 single point of a slab in our DFT code, 4 runs (63 to 120 atoms): 96 to 386 s each on 16 vCPUs (AMD EPYC, Intel Xeon)."]}